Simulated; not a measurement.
{"subject": "Diffusion of Al along the Σ3 (112)[1-10] symmetric tilt boundary of Ir (fcc)", "series": ["Solutes and the host's own atoms diffusing along the Σ3 (112)[1-10] symmetric tilt boundary of Ir (fcc), in which the moving element changes", "Diffusion of Al along grain boundaries of Ir (fcc), in which the boundary changes", "Diffusion of Al along the Σ3 (112)[1-10] symmetric tilt boundary of metals, in which the host changes"], "method": "Plane-wave PAW r²SCAN, at a cutoff of 570 eV, with no spin–orbit coupling, zero-point energy, tunnelling or entropy. The periodic cell has 128 sites and one defect, 8.6 Å from its images. Its size is fixed, as are the atoms at its second boundary, 12.8 Å away. The perfect crystal's cell has 108 sites, and meshes that are about as dense. A learned potential proposed the defect's forms and the hops between them, some of several atoms at once, within about 4.5 Å of the boundary. An optimiser of ours then relaxed on r²SCAN's forces the forms that might be lowest, and the forms and saddles of the lowest routes, aiming at 0.03 eV/Å, on 5 k-points and with a Gaussian smearing of 0.25 eV. Those runs had no spin. It passed by those of the host's hops that the potential, corrected by the case's DFT results, put about 0.3 eV or more under their route's top. Hops in which atoms pass from site to site in a ring round the cell were left out. Each relaxed hop was traced from end to end, in steps that move no atom by more than about 1 Å, so a short one may have no points but its ends and its top. No frequencies were calculated. Each energy is a single point on 31 k-points, with a search for lower electronic states, extrapolated from a smearing of 0.15 eV. There the program solves a few k-points and interpolates to the rest, and the search's trials take a coarser mesh. The other methods are such single points on r²SCAN's deciding structures, on 31 k-points, scaled to their own volume of Ir: PBEsol (330 eV, lengths × 0.9959) and RPBE (330 eV, lengths × 1.011). Lengths, charges and moments are r²SCAN's. A route is a chain of hops that carries Al on without end, at least partly along the named direction, and its migration barrier is its highest point over that defect's lowest form. A guest and its vacancy or extra atom travel together, within about half the cell's width, so routes on which they part are left out. Each activation energy counts from the lowest state in its own cell, so where the boundary binds the mover it can have a higher one than the crystal and still carry more. An activation energy adds the cost of forming that defect from the lowest state of Al in the same cell, with the host's atoms taken from or given to the perfect crystal.", "known_errors": "In random cases without a gap, a second search, twice as hard and on another potential, changed the easiest direction's value by 0.03 eV on average (2% of the mean value), and by over 0.1 eV in 4 of 32, and the other direction's by 0.02 eV on average (1% of the mean value), and by over 0.1 eV in 3 of 32. In tests, mostly of metals' grain boundaries, a new search in a cell of about twice the area changed the easiest direction's value by 0.15 eV on average (8% of the mean value), and by over 0.1 eV in 7 of 12, and the other direction's by 0.13 eV on average (6% of the mean value), and by over 0.1 eV in 3 of 11. One ordered boundary or interface at 0 K isn't a real one, which is more disordered and has many routes.", "lab_check": "This sort missed its lab check, of activation energies in metals. Differences between guests in one metal were off by 0.41 eV, or 148% of their measured size. Differences between metals' self-diffusion were off by 0.50 eV, or 54% of their measured size. Most guests' measurements are of the triple product, which includes segregation, and were compared with the route's top over the guest in the perfect crystal. The median of three of our higher-energy boundaries stood for a polycrystal. Each was taken in its easiest direction, though a real polycrystal needs the harder ones too.", "clean_boundary": {"method": "r²SCAN", "crystal": "fcc", "sigma": 3, "disorientation_deg": 60.0, "energy_J_m2": 0.97, "excess_volume_A": 0.23, "work_of_separation_J_m2": 4.98, "roomiest_hole_radius_A": 2.07, "roomiest_hole_radius_in_the_bulk_A": 1.92, "repeat_in_coincidence_cells": 1, "found_by": "A search of 2,336 trials on interatomic potentials, ranked by the learned PET-MAD, varied the grains' slide, the boundary's number of atoms and its repeat, at the crystal's composition. r²SCAN relaxed the lowest candidates, and this is the lowest of those that ended soundly, or the simplest that ties with it."}, "doubts": ["Some of these results are doubtful; see the notes after them."], "in_the_perfect_crystal": [{"defect": "Al on a site", "searched": {"PET-MAD": {"starts": 5, "forms": 1}, "r²SCAN": {"forms": 1}}, "forms": [{"form": "A", "Al": {"neighbours_A": {"Ir": [2.71, 2.71, 2.71, 2.71, 2.71, 2.71, 2.71, 2.71, 2.71, 2.71, 2.71, 2.71]}, "next_atom_beyond_those_A": 3.83, "Voronoi_volume_A3": 14.1, "from_the_nearest_Ir_site_A": 0.0, "Bader_charge_e": 2.32}, "over_the_lowest_form_eV": {"r²SCAN": 0.0}}], "lowest_form_over_the_lowest_state_of_Al_here_eV": {"r²SCAN": 0.0, "PBEsol": 0.0, "RPBE": 0.0}}, {"defect": "Al in place of Ir, with one Ir vacancy", "searched": {"PET-MAD": {"starts": 20, "forms": 4, "paths": 6}, "r²SCAN": {"forms": 3, "paths": 2}}, "forms": [{"form": "A", "Al": {"neighbours_A": {"Ir": [2.69, 2.69, 2.69, 2.69, 2.71, 2.71, 2.71, 2.73, 2.73, 2.73, 2.73, 2.78]}, "next_atom_beyond_those_A": 3.79, "Voronoi_volume_A3": 14.2, "from_the_nearest_Ir_site_A": 0.05, "Bader_charge_e": 2.32}, "emptiest_Ir_site_before_it_was_emptied": {"neighbours_A": {"Ir": [2.72, 2.72, 2.72, 2.72, 2.72, 2.72, 2.72, 2.72, 2.72, 2.72, 2.72, 2.72]}, "next_atom_beyond_those_A": 3.84, "Voronoi_volume_A3": 14.2}, "nearest_atom_to_that_site_now_A": 2.67, "Al_to_that_A": 5.38, "over_the_lowest_form_eV": {"r²SCAN": 0.0}}, {"form": "B", "Al": {"neighbours_A": {"Ir": [2.65, 2.65, 2.65, 2.65, 2.69, 2.7, 2.77, 2.77, 2.77, 2.77, 2.81]}, "next_atom_beyond_those_A": 3.72, "Voronoi_volume_A3": 15.4, "from_the_nearest_Ir_site_A": 0.12, "Bader_charge_e": 2.27}, "emptiest_Ir_site_before_it_was_emptied": {"neighbours_A": {"Ir": [2.72, 2.72, 2.72, 2.72, 2.72, 2.72, 2.72, 2.72, 2.72, 2.72, 2.72, 2.72]}, "next_atom_beyond_those_A": 3.84, "Voronoi_volume_A3": 14.2}, "nearest_atom_to_that_site_now_A": 2.6, "Al_to_that_A": 2.6, "over_the_lowest_form_eV": {"r²SCAN": 0.11}}], "lowest_form_over_the_lowest_state_of_Al_here_eV": {"r²SCAN": 1.61, "PBEsol": 1.85, "RPBE": 1.52}, "main_hops": [{"hop": 1, "between_forms": ["B", "B"], "atoms_that_move_A": [["Al", 2.48]], "Al_at_the_top": {"neighbours_A": {"Ir": [2.42, 2.42, 2.42, 2.42]}, "next_atom_beyond_those_A": 2.98, "Voronoi_volume_A3": 17.5, "Bader_charge_e": 2.24}, "top_over_its_two_ends_eV": {"r²SCAN": [0.69, 0.69]}, "top_over_the_lowest_form_eV": {"r²SCAN": 0.81}}, {"hop": 2, "between_forms": ["B", "B"], "atoms_that_move_A": [["Ir", 2.68]], "Ir_at_the_top": {"neighbours_A": {"Al": [2.41], "Ir": [2.46, 2.5, 2.58, 2.8, 2.8, 3.06, 3.07]}, "next_atom_beyond_those_A": 3.48, "Voronoi_volume_A3": 17.8, "Bader_charge_e": -0.36}, "top_over_its_two_ends_eV": {"r²SCAN": [2.39, 2.39]}, "top_over_the_lowest_form_eV": {"r²SCAN": 2.5}}], "lowest_route_in_any_direction": {"hops_in_a_repeat": 4, "repeat_A": 2.72, "highest_hop": 2, "migration_barrier_eV": {"r²SCAN": 2.5, "PBEsol": 2.6, "RPBE": 2.33}}}, {"defect": "Al as an interstitial, or on a site beside an interstitial Ir atom", "not_calculated": "The learned potential put this defect's forms, and any routes that it found, over 1 eV above another's."}], "at_the_boundary": [{"defect": "Al on a site", "searched": {"PET-MAD": {"starts": 22, "forms": 6}, "r²SCAN": {"forms": 5}}, "forms": [{"form": "A", "Al": {"height_A": 4.35, "neighbours_A": {"Ir": [2.66, 2.66, 2.68, 2.71, 2.71, 2.72, 2.72, 2.73, 2.73, 2.75, 2.75, 2.8]}, "next_atom_beyond_those_A": 3.68, "Voronoi_volume_A3": 14.2, "from_the_nearest_Ir_site_A": 0.04, "Bader_charge_e": 2.31}, "over_the_lowest_form_eV": {"r²SCAN": 0.0}}, {"form": "B", "Al": {"height_A": 3.69, "neighbours_A": {"Ir": [2.66, 2.66, 2.68, 2.68, 2.69, 2.7, 2.7, 2.74, 2.74, 2.74, 2.75, 2.82]}, "next_atom_beyond_those_A": 3.75, "Voronoi_volume_A3": 14.1, "from_the_nearest_Ir_site_A": 0.01, "Bader_charge_e": 2.31}, "over_the_lowest_form_eV": {"r²SCAN": 0.05}}], "lowest_form_over_the_lowest_state_of_Al_here_eV": {"r²SCAN": 0.0, "PBEsol": 0.0, "RPBE": 0.0}}, {"defect": "Al in place of Ir, with one Ir vacancy", "searched": {"PET-MAD": {"starts": 148, "forms": 147, "paths": 704}, "r²SCAN": {"forms": 18, "paths": 9, "further_tops_looked_at": 8}}, "forms": [{"form": "A", "Al": {"height_A": 1.35, "neighbours_A": {"Ir": [2.58, 2.58, 2.63, 2.64, 2.66, 2.67, 2.69, 2.73, 2.74, 2.75, 2.8]}, "next_atom_beyond_those_A": 3.76, "Voronoi_volume_A3": 14.2, "from_the_nearest_Ir_site_A": 0.05, "Bader_charge_e": 2.29}, "emptiest_Ir_site_before_it_was_emptied": {"height_A": 3.7, "neighbours_A": {"Ir": [2.69, 2.69, 2.69, 2.69, 2.7, 2.7, 2.7, 2.72, 2.72, 2.75, 2.75, 2.8]}, "next_atom_beyond_those_A": 3.77, "Voronoi_volume_A3": 14.2}, "nearest_atom_to_that_site_now_A": 2.6, "Al_to_that_A": 4.71, "over_the_lowest_form_eV": {"r²SCAN": 0.0}}, {"form": "B", "Al": {"height_A": 0.56, "neighbours_A": {"Ir": [2.58, 2.59, 2.65, 2.65, 2.66, 2.66, 2.74, 2.74, 2.83]}, "next_atom_beyond_those_A": 3.47, "Voronoi_volume_A3": 17.1, "from_the_nearest_Ir_site_A": 0.03, "Bader_charge_e": 2.22}, "emptiest_Ir_site_before_it_was_emptied": {"height_A": 2.01, "neighbours_A": {"Ir": [2.69, 2.69, 2.69, 2.72, 2.72, 2.72, 2.72, 2.74, 2.74, 2.77, 2.8]}, "next_atom_beyond_those_A": 3.81, "Voronoi_volume_A3": 15.3}, "nearest_atom_to_that_site_now_A": 2.65, "Al_to_that_A": 2.7, "over_the_lowest_form_eV": {"r²SCAN": 0.08}}, {"form": "C", "Al": {"height_A": 0.49, "neighbours_A": {"Ir": [2.57, 2.59, 2.68, 2.7, 2.71, 2.72, 2.72, 2.73, 2.76, 2.83]}, "next_atom_beyond_those_A": 3.4, "Voronoi_volume_A3": 15.5, "from_the_nearest_Ir_site_A": 0.07, "Bader_charge_e": 2.24}, "emptiest_Ir_site_before_it_was_emptied": {"height_A": 3.7, "neighbours_A": {"Ir": [2.69, 2.69, 2.69, 2.69, 2.7, 2.7, 2.7, 2.72, 2.72, 2.75, 2.75, 2.8]}, "next_atom_beyond_those_A": 3.77, "Voronoi_volume_A3": 14.2}, "nearest_atom_to_that_site_now_A": 2.62, "Al_to_that_A": 5.1, "over_the_lowest_form_eV": {"r²SCAN": 0.09}}, {"form": "D", "Al": {"height_A": 0.41, "neighbours_A": {"Ir": [2.53, 2.65, 2.72, 2.72, 2.72, 2.74, 2.79, 2.8, 2.81]}, "next_atom_beyond_those_A": 3.31, "Voronoi_volume_A3": 17.1, "from_the_nearest_Ir_site_A": 0.16, "Bader_charge_e": 2.14}, "emptiest_Ir_site_before_it_was_emptied": {"height_A": 1.37, "neighbours_A": {"Ir": [2.62, 2.62, 2.67, 2.69, 2.69, 2.69, 2.69, 2.69, 2.69, 2.72, 2.72]}, "next_atom_beyond_those_A": 3.75, "Voronoi_volume_A3": 14.3}, "nearest_atom_to_that_site_now_A": 2.46, "Al_to_that_A": 2.46, "over_the_lowest_form_eV": {"r²SCAN": 0.45}}, {"form": "E", "Al": {"height_A": 1.23, "neighbours_A": {"Ir": [2.55, 2.6, 2.67, 2.68, 2.7, 2.72, 2.73, 2.78, 2.8, 2.84]}, "next_atom_beyond_those_A": 3.71, "Voronoi_volume_A3": 16.4, "from_the_nearest_Ir_site_A": 0.18, "Bader_charge_e": 2.21}, "emptiest_Ir_site_before_it_was_emptied": {"height_A": 0.54, "neighbours_A": {"Ir": [2.62, 2.62, 2.67, 2.67, 2.69, 2.69, 2.69, 2.72, 2.72, 2.77]}, "next_atom_beyond_those_A": 3.5, "Voronoi_volume_A3": 15.2}, "nearest_atom_to_that_site_now_A": 2.45, "Al_to_that_A": 2.45, "over_the_lowest_form_eV": {"r²SCAN": 0.5}}, {"form": "F", "Al": {"height_A": 0.54, "neighbours_A": {"Ir": [2.56, 2.61, 2.62, 2.65, 2.68, 2.69, 2.73, 2.8, 2.8]}, "next_atom_beyond_those_A": 3.46, "Voronoi_volume_A3": 16.4, "from_the_nearest_Ir_site_A": 0.05, "Bader_charge_e": 2.18}, "emptiest_Ir_site_before_it_was_emptied": {"height_A": 0.54, "neighbours_A": {"Ir": [2.62, 2.62, 2.67, 2.67, 2.69, 2.69, 2.69, 2.72, 2.72, 2.77]}, "next_atom_beyond_those_A": 3.5, "Voronoi_volume_A3": 15.2}, "nearest_atom_to_that_site_now_A": 2.55, "Al_to_that_A": 2.66, "over_the_lowest_form_eV": {"r²SCAN": 0.68}}, {"form": "G", "Al": {"height_A": 0.5, "neighbours_A": {"Ir": [2.58, 2.58, 2.67, 2.67, 2.7, 2.7, 2.74, 2.75, 2.76, 2.77]}, "next_atom_beyond_those_A": 3.43, "Voronoi_volume_A3": 15.4, "from_the_nearest_Ir_site_A": 0.06, "Bader_charge_e": 2.22}, "emptiest_Ir_site_before_it_was_emptied": {"height_A": 0.54, "neighbours_A": {"Ir": [2.62, 2.62, 2.67, 2.67, 2.69, 2.69, 2.69, 2.72, 2.72, 2.77]}, "next_atom_beyond_those_A": 3.5, "Voronoi_volume_A3": 15.2}, "nearest_atom_to_that_site_now_A": 2.57, "Al_to_that_A": 3.53, "over_the_lowest_form_eV": {"r²SCAN": 0.75}}, {"form": "H", "Al": {"height_A": 0.41, "neighbours_A": {"Ir": [2.51, 2.56, 2.57, 2.6, 2.67, 2.68, 2.74, 2.79, 2.8, 3.0, 3.24]}, "next_atom_beyond_those_A": 3.71, "Voronoi_volume_A3": 15.1, "from_the_nearest_Ir_site_A": 0.24, "Bader_charge_e": 2.25}, "emptiest_Ir_site_before_it_was_emptied": {"height_A": 0.54, "neighbours_A": {"Ir": [2.62, 2.62, 2.67, 2.67, 2.69, 2.69, 2.69, 2.72, 2.72, 2.77]}, "next_atom_beyond_those_A": 3.5, "Voronoi_volume_A3": 15.2}, "nearest_atom_to_that_site_now_A": 1.53, "Al_to_that_A": 3.65, "host_atoms_well_off_their_sites": 1, "over_the_lowest_form_eV": {"r²SCAN": 1.67}}], "lowest_form_over_the_lowest_state_of_Al_here_eV": {"r²SCAN": 1.42, "PBEsol": 1.64, "RPBE": 1.34}, "main_hops": [{"hop": 1, "between_forms": ["D", "E"], "atoms_that_move_A": [["Al", 2.29]], "Al_at_the_top": {"height_A": 0.41, "neighbours_A": {"Ir": [2.39, 2.49, 2.5, 2.74, 2.86, 2.96]}, "next_atom_beyond_those_A": 3.14, "Voronoi_volume_A3": 18.4, "Bader_charge_e": 2.13}, "top_over_its_two_ends_eV": {"r²SCAN": [0.36, 0.31]}, "top_over_the_lowest_form_eV": {"r²SCAN": 0.82}}, {"hop": 2, "between_forms": ["F", "F"], "atoms_that_move_A": [["Al", 2.61]], "Al_at_the_top": {"height_A": 0.54, "neighbours_A": {"Ir": [2.3, 2.39, 2.44]}, "next_atom_beyond_those_A": 2.97, "Voronoi_volume_A3": 19.2, "Bader_charge_e": 2.14}, "top_over_its_two_ends_eV": {"r²SCAN": [0.9, 0.9]}, "top_over_the_lowest_form_eV": {"r²SCAN": 1.57}}, {"hop": 3, "between_forms": ["D", "H"], "atoms_that_move_A": [["Ir", 1.45]], "Ir_at_the_top": {"height_A": 0.31, "neighbours_A": {"Ir": [2.51, 2.51, 2.52, 2.79, 2.82], "Al": [2.55]}, "next_atom_beyond_those_A": 3.12, "Voronoi_volume_A3": 18.0, "Bader_charge_e": -0.27}, "top_over_its_two_ends_eV": {"r²SCAN": [1.28, 0.06]}, "top_over_the_lowest_form_eV": {"r²SCAN": 1.73}}, {"hop": 4, "between_forms": ["H", "G"], "atoms_that_move_A": [["Ir", 1.48]], "Ir_at_the_top": {"height_A": 0.53, "neighbours_A": {"Al": [2.47], "Ir": [2.52, 2.58, 2.66, 2.73, 2.8, 3.0]}, "next_atom_beyond_those_A": 3.22, "Voronoi_volume_A3": 17.8, "Bader_charge_e": -0.36}, "top_over_its_two_ends_eV": {"r²SCAN": [0.16, 1.09]}, "top_over_the_lowest_form_eV": {"r²SCAN": 1.83}}], "lowest_route_along_[1-10]": {"hops_in_a_repeat": 7, "repeat_A": {"[1-10]": 2.72, "[11-1]": 0.0}, "highest_hop": 2, "migration_barrier_eV": {"r²SCAN": 1.57, "PBEsol": 1.44, "RPBE": 1.35}}, "lowest_route_along_[11-1]": {"hops_in_a_repeat": 22, "repeat_A": {"[1-10]": 0.0, "[11-1]": 6.66}, "highest_hop": 4, "migration_barrier_eV": {"r²SCAN": 1.83, "PBEsol": 1.73, "RPBE": 1.6}}}, {"defect": "Al as an interstitial, or on a site beside an interstitial Ir atom", "searched": {"PET-MAD": {"starts": 144, "forms": 36, "paths": 716}, "r²SCAN": {"forms": 13, "paths": 10, "further_tops_looked_at": 15}}, "forms": [{"form": "A", "Al": {"height_A": 0.52, "neighbours_A": {"Ir": [2.28, 2.29, 2.29, 2.41, 2.41, 2.44, 2.44]}, "next_atom_beyond_those_A": 2.74, "Voronoi_volume_A3": 11.6, "from_the_nearest_Ir_site_A": 2.02, "Bader_charge_e": 2.33}, "over_the_lowest_form_eV": {"r²SCAN": 0.0}}, {"form": "B", "Al": {"height_A": 0.53, "neighbours_A": {"Ir": [2.61, 2.63, 2.67, 2.72, 2.72, 2.74, 2.74, 2.76, 2.77, 2.93, 3.14]}, "next_atom_beyond_those_A": 3.45, "Voronoi_volume_A3": 15.8, "from_the_nearest_Ir_site_A": 0.02, "Bader_charge_e": 2.22}, "Ir_atom_farthest_off_a_site": {"height_A": 0.27, "neighbours_A": {"Ir": [2.35, 2.42, 2.43, 2.46, 2.47, 2.59, 2.64, 2.65]}, "next_atom_beyond_those_A": 3.34, "Voronoi_volume_A3": 13.2, "from_the_nearest_Ir_site_A": 1.94}, "Al_to_that_A": 4.63, "host_atoms_well_off_their_sites": 1, "over_the_lowest_form_eV": {"r²SCAN": 1.77}}], "lowest_form_over_the_lowest_state_of_Al_here_eV": {"r²SCAN": 2.29, "PBEsol": 2.38, "RPBE": 2.15}, "main_hops": [{"hop": 1, "between_forms": ["A", "A"], "atoms_that_move_A": [["Al", 2.73]], "Al_at_the_top": {"height_A": 0.16, "neighbours_A": {"Ir": [2.25, 2.25, 2.37, 2.39, 2.4]}, "next_atom_beyond_those_A": 3.01, "Voronoi_volume_A3": 13.8, "Bader_charge_e": 2.27}, "top_over_its_two_ends_eV": {"r²SCAN": [1.65, 1.65]}, "top_over_the_lowest_form_eV": {"r²SCAN": 1.65}}, {"hop": 2, "between_forms": ["B", "A"], "atoms_that_move_A": [["Ir", 2.68], ["Ir", 2.62], ["Al", 2.32]], "Al_at_the_top": {"height_A": 0.56, "neighbours_A": {"Ir": [2.53, 2.56, 2.67, 2.67, 2.67, 2.69, 2.72, 2.75, 2.88, 2.9]}, "next_atom_beyond_those_A": 3.45, "Voronoi_volume_A3": 15.5, "Bader_charge_e": 2.24}, "top_over_its_two_ends_eV": {"r²SCAN": [0.89, 2.66]}, "top_over_the_lowest_form_eV": {"r²SCAN": 2.66}}], "lowest_route_along_[1-10]": {"hops_in_a_repeat": 1, "repeat_A": {"[1-10]": 2.72, "[11-1]": 0.0}, "highest_hop": 1, "migration_barrier_eV": {"r²SCAN": 1.65, "PBEsol": 1.56, "RPBE": 1.42}}, "lowest_route_along_[11-1]": {"hops_in_a_repeat": 6, "repeat_A": {"[1-10]": 5.44, "[11-1]": 6.66}, "highest_hop": 2, "migration_barrier_eV": {"r²SCAN": 2.66, "PBEsol": 2.63, "RPBE": 2.31}}}], "result": {"in the perfect crystal": {"carried_in_r²SCAN_by": "Al in place of Ir, with one Ir vacancy", "activation_energy_eV": {"r²SCAN": 4.11, "PBEsol": 4.45, "RPBE": 3.85}}, "along [1-10]": {"carried_in_r²SCAN_by": "Al in place of Ir, with one Ir vacancy", "activation_energy_eV": {"r²SCAN": 2.99, "PBEsol": 3.07, "RPBE": 2.68}}, "along [11-1]": {"carried_in_r²SCAN_by": "Al in place of Ir, with one Ir vacancy", "activation_energy_eV": {"r²SCAN": 3.25, "PBEsol": 3.37, "RPBE": 2.93}}, "segregation_energy_eV_negative_if_bound": {"r²SCAN": -0.11, "PBEsol": -0.09, "RPBE": -0.09}, "easiest_top_over_the_lowest_state_in_the_perfect_crystal_eV": {"r²SCAN": 2.88, "PBEsol": 2.99, "RPBE": 2.6}, "easiest_direction_less_the_perfect_crystal_eV": {"r²SCAN": -1.12, "PBEsol": -1.37, "RPBE": -1.17}, "agreement": "The methods agree on the sign. In r²SCAN, PBEsol and RPBE the activation energy is lower along the boundary. They span 0.25 eV, or 18% of the largest.", "with_the_segregation_energy_counted": {"about": "That difference plus the segregation energy is the change in the activation energy of the flux of Al, while it's dilute and in equilibrium with the perfect crystal. A strongly bound one soon fills its sites, and then gains less.", "easiest_direction_less_the_perfect_crystal_eV": {"r²SCAN": -1.23, "PBEsol": -1.46, "RPBE": -1.26}, "agreement": "The methods agree on the sign. In r²SCAN, PBEsol and RPBE that flux has a lower activation energy along the boundary. They span 0.23 eV, or 16% of the largest."}, "log10_rates": {"about": "The common logarithm of (kT/h) exp(−E/kT), per second, with that activation energy as E. The prefactor is assumed, and entropies and correlation are left out, so it may be off by a few powers of ten.", "at_100_C": {"easiest direction": {"r²SCAN": -27.5, "PBEsol": -28.6, "RPBE": -23.3, "spread": 5.3}, "perfect crystal": {"r²SCAN": -42.6, "PBEsol": -47.2, "RPBE": -39.1, "spread": 8.1}}, "at_400_C": {"easiest direction": {"r²SCAN": -9.2, "PBEsol": -9.8, "RPBE": -6.9, "spread": 2.9}, "perfect crystal": {"r²SCAN": -17.6, "PBEsol": -20.2, "RPBE": -15.7, "spread": 4.5}}}}, "structures": {"of": "Al in place of Ir, with one Ir vacancy, at the boundary, relaxed in r²SCAN", "cell_A": [[5.4376, 6.6597, 0.0], [-5.4376, 6.6597, 0.0], [0.0, 0.0, 25.5687]], "boundary_at_z_A": 12.78, "symbols": "Ir Ir Ir Ir Ir Ir Ir Ir Ir Ir Ir Ir Ir Ir Ir Ir Ir Ir Ir Ir Ir Ir Ir Ir Ir Ir Ir Ir Ir Ir Ir Ir Ir Ir Ir Ir Ir Ir Ir Ir Ir Ir Ir Ir Ir Ir Ir Ir Ir Ir Ir Ir Ir Ir Ir Ir Ir Ir Ir Ir Ir Ir Ir Ir Ir Ir Ir Ir Ir Ir Ir Ir Ir Ir Ir Ir Ir Ir Ir Ir Ir Ir Ir Ir Ir Ir Ir Ir Ir Ir Ir Ir Ir Ir Ir Ir Ir Ir Ir Ir Ir Ir Ir Ir Ir Ir Ir Ir Ir Ir Ir Ir Ir Ir Ir Ir Ir Ir Ir Ir Ir Ir Ir Ir Ir Ir Al", "lowest_form_A": [[-0.68, 8.27, 0.54], [-2.04, 12.76, 1.37], [-2.04, 9.43, 24.2], [-0.68, 11.6, 25.03], [2.04, 1.61, 0.54], [0.68, 6.1, 1.37], [0.68, 2.77, 24.2], [2.04, 4.94, 25.03], [2.04, 8.27, 0.54], [0.68, 12.76, 1.37], [0.68, 9.43, 24.2], [2.04, 11.6, 25.03], [4.76, 8.27, 0.54], [3.4, 12.76, 1.37], [3.4, 9.43, 24.2], [4.76, 11.6, 25.03], [-0.68, 10.52, 2.04], [-2.04, 8.32, 2.84], [-0.68, 12.75, 3.7], [-2.04, 10.53, 4.41], [-0.68, 8.32, 5.23], [-2.04, 12.77, 6.05], [-0.68, 10.54, 6.76], [-2.05, 8.34, 7.57], [-0.68, 12.76, 8.4], [-2.06, 10.55, 9.12], [-0.69, 8.32, 9.92], [-2.04, 12.79, 10.74], [-2.06, 8.42, 12.2], [-2.04, 11.69, 13.27], [-0.69, 7.23, 14.11], [-2.04, 9.45, 14.78], [-0.69, 11.64, 15.58], [-2.04, 7.22, 16.46], [-0.68, 9.44, 17.16], [-2.04, 11.65, 17.98], [-0.68, 7.2, 18.8], [-2.04, 9.44, 19.52], [-0.68, 11.65, 20.34], [-2.04, 7.2, 21.16], [-0.68, 9.42, 21.86], [-2.04, 11.65, 22.72], [-0.68, 7.19, 23.55], [2.04, 3.86, 2.01], [0.68, 1.66, 2.85], [2.04, 6.09, 3.71], [0.68, 3.87, 4.42], [2.03, 1.66, 5.22], [0.68, 6.09, 6.06], [2.03, 3.87, 6.79], [0.68, 1.69, 7.59], [2.02, 6.07, 8.41], [2.02, 1.7, 9.92], [0.67, 6.12, 10.74], [1.97, 3.9, 11.34], [0.67, 1.75, 12.22], [0.68, 5.06, 13.29], [2.05, 0.56, 14.13], [0.67, 2.8, 14.77], [2.03, 4.99, 15.6], [0.68, 0.56, 16.45], [2.03, 2.78, 17.16], [0.68, 4.99, 17.97], [2.04, 0.54, 18.8], [0.68, 2.78, 19.52], [2.04, 4.99, 20.34], [0.68, 0.54, 21.16], [2.04, 2.76, 21.86], [0.68, 4.99, 22.72], [2.04, 0.53, 23.55], [2.04, 10.52, 2.04], [0.68, 8.32, 2.85], [2.04, 12.76, 3.7], [0.68, 10.54, 4.41], [2.04, 8.32, 5.22], [0.68, 12.77, 6.05], [2.04, 10.54, 6.74], [0.67, 8.32, 7.57], [2.03, 12.77, 8.39], [0.67, 10.55, 9.12], [2.02, 8.33, 9.94], [0.67, 12.8, 10.75], [2.07, 10.52, 11.41], [0.69, 8.38, 12.21], [0.66, 11.71, 13.29], [2.03, 7.22, 14.14], [0.68, 9.45, 14.78], [2.04, 11.65, 15.6], [0.68, 7.22, 16.46], [2.04, 9.44, 17.16], [0.68, 11.65, 17.98], [2.04, 7.2, 18.8], [0.68, 9.44, 19.52], [2.04, 11.65, 20.34], [0.68, 7.2, 21.16], [2.04, 9.42, 21.86], [0.68, 11.65, 22.72], [2.04, 7.19, 23.55], [4.76, 10.52, 2.02], [3.4, 8.32, 2.84], [4.76, 12.75, 3.71], [3.4, 10.53, 4.42], [4.76, 8.33, 5.22], [3.4, 12.77, 6.04], [4.77, 10.53, 6.81], [3.4, 8.33, 7.57], [4.77, 12.73, 8.4], [3.4, 10.56, 9.08], [4.76, 8.34, 9.93], [3.4, 12.8, 10.75], [4.78, 10.58, 11.34], [3.4, 8.38, 12.23], [3.39, 11.71, 13.29], [4.75, 7.2, 14.12], [3.4, 9.46, 14.78], [4.75, 11.65, 15.6], [3.39, 7.22, 16.45], [4.76, 9.44, 17.16], [3.4, 11.65, 17.97], [4.76, 7.2, 18.8], [3.4, 9.44, 19.52], [4.76, 11.65, 20.34], [3.4, 7.2, 21.16], [4.76, 9.42, 21.86], [3.4, 11.65, 22.72], [4.76, 7.19, 23.55], [-0.67, 10.51, 11.43]], "top_of_the_easiest_route_A": [[-0.68, 8.27, 0.54], [-2.04, 12.76, 1.37], [-2.04, 9.43, 24.2], [-0.68, 11.6, 25.03], [2.04, 1.61, 0.54], [0.68, 6.1, 1.37], [0.68, 2.77, 24.2], [2.04, 4.94, 25.03], [2.04, 8.27, 0.54], [0.68, 12.76, 1.37], [0.68, 9.43, 24.2], [2.04, 11.6, 25.03], [4.76, 8.27, 0.54], [3.4, 12.76, 1.37], [3.4, 9.43, 24.2], [4.76, 11.6, 25.03], [-0.68, 10.52, 2.01], [-2.04, 8.32, 2.84], [-0.68, 12.76, 3.7], [-2.04, 10.54, 4.39], [-0.68, 8.32, 5.22], [-2.04, 12.77, 6.04], [-0.68, 10.54, 6.74], [-2.03, 8.32, 7.55], [-0.67, 12.78, 8.4], [-2.03, 10.54, 9.1], [-0.68, 8.33, 9.98], [-2.01, 12.82, 10.78], [-0.69, 10.54, 11.42], [-2.04, 11.7, 13.32], [-0.7, 7.25, 14.12], [-2.04, 9.45, 14.84], [-0.68, 11.66, 15.62], [-2.03, 7.23, 16.49], [-0.68, 9.44, 17.18], [-2.04, 11.65, 18.0], [-0.68, 7.2, 18.82], [-2.04, 9.44, 19.53], [-0.68, 11.66, 20.35], [-2.04, 7.21, 21.17], [-0.68, 9.42, 21.87], [-2.04, 11.65, 22.72], [-0.68, 7.19, 23.56], [2.04, 3.86, 2.01], [0.68, 1.66, 2.84], [2.04, 6.1, 3.7], [0.68, 3.88, 4.39], [2.04, 1.67, 5.21], [0.68, 6.11, 6.04], [2.04, 3.88, 6.75], [0.67, 1.66, 7.55], [2.04, 6.12, 8.4], [0.67, 3.88, 9.1], [2.04, 1.67, 9.85], [0.65, 6.16, 10.78], [2.04, 3.92, 11.36], [0.68, 5.04, 13.32], [2.04, 0.54, 14.25], [0.68, 2.79, 14.84], [2.04, 5.0, 15.62], [0.66, 0.57, 16.49], [2.04, 2.78, 17.2], [0.68, 4.99, 18.0], [2.04, 0.54, 18.82], [0.68, 2.78, 19.53], [2.04, 5.0, 20.35], [0.68, 0.55, 21.17], [2.04, 2.76, 21.87], [0.68, 4.99, 22.73], [2.04, 0.53, 23.56], [2.04, 10.52, 2.01], [0.68, 8.32, 2.84], [2.04, 12.75, 3.7], [0.68, 10.54, 4.39], [2.04, 8.32, 5.24], [0.68, 12.77, 6.03], [2.04, 10.54, 6.74], [0.67, 8.33, 7.58], [2.04, 12.77, 8.39], [0.68, 10.55, 9.09], [2.04, 8.34, 9.95], [0.68, 12.79, 10.75], [2.04, 10.55, 11.42], [0.68, 8.4, 12.24], [0.67, 11.74, 13.32], [2.03, 7.22, 14.14], [0.67, 9.46, 14.77], [2.03, 11.62, 15.64], [0.67, 7.22, 16.46], [2.04, 9.43, 17.18], [0.68, 11.65, 18.0], [2.04, 7.21, 18.79], [0.68, 9.44, 19.53], [2.04, 11.65, 20.35], [0.68, 7.21, 21.17], [2.04, 9.42, 21.88], [0.68, 11.65, 22.72], [2.04, 7.19, 23.56], [4.76, 10.52, 2.01], [3.4, 8.32, 2.84], [4.76, 12.76, 3.7], [3.4, 10.54, 4.39], [4.76, 8.32, 5.22], [3.4, 12.77, 6.03], [4.75, 10.54, 6.74], [3.4, 8.33, 7.58], [4.74, 12.78, 8.4], [3.4, 10.55, 9.09], [4.76, 8.33, 9.98], [3.4, 12.79, 10.75], [4.76, 10.54, 11.42], [3.39, 8.4, 12.24], [3.4, 11.74, 13.32], [4.77, 7.25, 14.12], [3.4, 9.46, 14.77], [4.75, 11.66, 15.62], [3.4, 7.22, 16.46], [4.75, 9.44, 17.18], [3.39, 11.65, 18.0], [4.75, 7.2, 18.82], [3.4, 9.44, 19.53], [4.76, 11.66, 20.35], [3.39, 7.21, 21.17], [4.75, 9.42, 21.87], [3.4, 11.65, 22.73], [4.76, 7.19, 23.56], [-3.4, 8.31, 12.24]]}, "notes_on_the_results": {"doubts": ["For Al as an interstitial, or on a site beside an interstitial Ir atom, at the boundary: its highest hop along [11-1] moves 3 atoms at once, by 7.6 Å in all, in a cell only 8.6 Å wide, so its barrier may depend on that width."]}, "run_times": ["search for forms and paths on the learned potential PET-MAD, 27 runs (107 to 129 atoms): 1 to 2,047 s each on 8 vCPUs (AMD EPYC, AMD EPYC 9755, Intel Xeon).", "search for forms and paths on the learned potential PET-MAD, 4 runs (127 to 129 atoms): 24 to 2,135 s each on 16 vCPUs (AMD EPYC 9755, Intel Xeon, Intel Xeon 6975P-C).", "force constants on the learned potential PET-MAD, from which DFT's optimiser starts, 22 runs (127 to 129 atoms): 35 to 312 s each on 8 vCPUs (AMD EPYC, AMD EPYC 9755, Intel Xeon).", "r²SCAN relaxations of forms, paths and saddles in the DFT code, 30 runs (127 to 129 atoms): 12 to 251 s each on one H100.", "r²SCAN single point, with a search for lower electronic states, in the DFT code, 19 runs (108 to 129 atoms): 49 to 75 s each on one H100.", "PBEsol stresses of the perfect crystal, for its lattice, in the DFT code (1 atoms): 5 s on 16 vCPUs (AMD EPYC).", "PBEsol single point, with a search for lower electronic states, in the DFT code, 8 runs (127 to 129 atoms): 20 to 30 s each on one H100.", "RPBE stresses of the perfect crystal, for its lattice, in the DFT code (1 atoms): 5 s on 16 vCPUs (AMD EPYC).", "RPBE single point, with a search for lower electronic states, in the DFT code, 8 runs (127 to 129 atoms): 20 to 36 s each on one H100.", "r²SCAN single point, with a search for lower electronic states, in the DFT code, 2 runs (108 to 128 atoms): 49 to 52 s each on one H200.", "PBEsol single point, with a search for lower electronic states, in the DFT code (128 atoms): 22 s on one H200.", "RPBE single point, with a search for lower electronic states, in the DFT code (128 atoms): 20 s on one H200.", "r²SCAN relaxations of forms, paths and saddles in the DFT code, 5 runs (107 to 108 atoms): 408 to 703 s each on 8 vCPUs (AMD EPYC 9755).", "PBEsol single point, with a search for lower electronic states, in the DFT code, 4 runs (107 to 108 atoms): 197 to 226 s each on 8 vCPUs (AMD EPYC, AMD EPYC 9755).", "RPBE single point, with a search for lower electronic states, in the DFT code, 4 runs (107 to 108 atoms): 204 to 258 s each on 8 vCPUs (AMD EPYC, AMD EPYC 9755).", "r²SCAN single point, with a search for lower electronic states, in the DFT code, 4 runs (107 atoms): 439 to 710 s each on 16 vCPUs (AMD EPYC, AMD EPYC 9755, Intel Xeon, Intel Xeon 6975P-C)."]}